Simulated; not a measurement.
{"series": "Adsorption of the methylaluminium chlorides on Si(111), with one OH on each top Si atom", "what_changes": "the number of Cl", "about": "These values are gathered from the members' own records, and the series may have further members that aren't given here. A pair of members is compared in the methods that have both. The methods disagree on it if two put it in opposite orders, each by more than any stated margin, and it's otherwise too close to tell if one is within that margin. Signs are counted likewise. A percentage is null where the mean size is within the margin. Agreement between methods doesn't show that they're right.", "quantities": [{"quantity": "adsorption energy, in eV", "methods_and_checks": ["Plane-wave PAW DFT, with one adsorbate in a periodic slab's cell. A learned potential proposed the poses, r²SCAN+rVV10 relaxed the best, and the other functionals took its lowest structure, which they relaxed again on metals and left as it was elsewhere, so another form may be lower in them. Each value is for the lowest structure found in which the adsorbate stays whole, counted from the clean slab and the free adsorbate, and is negative for binding. A member that reacted in every start, or in effect in its lowest structure, is missing. Reactions weren't searched for and no barrier was calculated, so a member with no remark on a lower product may be only metastable too. Members can also differ in their cell, as each one's coverage shows, and unlike surfaces in their slab's thickness and in how fully they're ended."], "members": [{"member": "AlMe3", "note": "0.9 per nm²; Al bonded to the surface's O at 1.96 Å; counted from the monomer, though its vapour can be largely dimers; its class is unchecked against measurements", "r²SCAN+rVV10": -1.17, "rev-vdW-DF2": -1.03, "RPBE-D3": -0.89, "HSE06-D3": -1.15, "ωB97M-V": -1.12}, {"member": "AlMe2Cl", "note": "0.9 per nm²; Al bonded to the surface's O at 1.89 Å, hydrogen-bonded; counted from the monomer, though its vapour can be largely dimers; its class is unchecked against measurements", "r²SCAN+rVV10": -1.57, "rev-vdW-DF2": -1.45, "RPBE-D3": -1.25, "HSE06-D3": -1.6, "ωB97M-V": -1.51}, {"member": "AlCl3", "note": "0.9 per nm²; Al bonded to the surface's O at 1.83 Å, hydrogen-bonded; counted from the monomer, though its vapour can be largely dimers; its class is unchecked against measurements", "r²SCAN+rVV10": -1.93, "rev-vdW-DF2": -1.79, "RPBE-D3": -1.55, "HSE06-D3": -1.99, "ωB97M-V": -1.87}], "agreement": {"margin": 0.05, "all methods": {"on_each_member's_sign": {"agree": 3, "disagree": 0}, "on_each_pair's_order": {"agree": 3, "disagree": 0}}, "rev-vdW-DF2 against r²SCAN+rVV10": {"on_each_member's_sign": {"agree": 3, "disagree": 0}, "on_each_pair's_order": {"agree": 3, "disagree": 0}, "mean_difference": 0.133, "mean_absolute_difference_as_percent_of_the_mean_size": 8.6, "mean_absolute_difference_in_changes_between_members_as_percent_of_their_mean_size": 2.6}, "RPBE-D3 against r²SCAN+rVV10": {"on_each_member's_sign": {"agree": 3, "disagree": 0}, "on_each_pair's_order": {"agree": 3, "disagree": 0}, "mean_difference": 0.327, "mean_absolute_difference_as_percent_of_the_mean_size": 21.0, "mean_absolute_difference_in_changes_between_members_as_percent_of_their_mean_size": 13.2}, "HSE06-D3 against r²SCAN+rVV10": {"on_each_member's_sign": {"agree": 3, "disagree": 0}, "on_each_pair's_order": {"agree": 3, "disagree": 0}, "mean_difference": -0.0233, "mean_absolute_difference_as_percent_of_the_mean_size": 2.4, "mean_absolute_difference_in_changes_between_members_as_percent_of_their_mean_size": 10.5}, "ωB97M-V against r²SCAN+rVV10": {"on_each_member's_sign": {"agree": 3, "disagree": 0}, "on_each_pair's_order": {"agree": 3, "disagree": 0}, "mean_difference": 0.0567, "mean_absolute_difference_as_percent_of_the_mean_size": 3.6, "mean_absolute_difference_in_changes_between_members_as_percent_of_their_mean_size": 1.3}}}]}